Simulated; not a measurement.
{"property": "local vibrational modes of a defect", "host": "β-Ga₂O₃", "formula": "Ga2O3", "defect": "C on a site of O paired with C on a site of O", "symbol": "C_O–C_O", "charge": "+1", "space_group_of_the_host": "C2/m", "series": ["Local modes of C on a site of O paired with another defect, in β-Ga₂O₃", "Local modes of C_O–C_O in β-Ga₂O₃, by charge", "Local modes of C_O–C_O(+1) across hosts"], "method": "Every value is calculated by DFT, and not measured, in the plane-wave PAW program VASP 6.6.1, and is in the meta-GGA r²SCAN unless it's under another method's name. The cell has 80 sites, on the lattice of r²SCAN in our DFT code, with one mean-value k-point, a cutoff of 500 eV and the PAW files C_GW_new, Ga_d_GW and O_GW_new. Its charge has a uniform background, and its forces no correction for that. Each run began with a rough one in PBEsol, from neutral atoms, whose mismatch in charge can set off a BRMIX warning there. The form and spin that it starts from were the lowest at this charge in HSE06, in a search of many sites, shapes and spins in our DFT code, on an earlier build, in which this charge is stable for some Fermi levels. That leaves out states whose carrier spreads into the host's bands. Such a search misses a lower form in about 4% of cases. r²SCAN relaxed that start, and moved each light atom (C#2 and C#1) by ±0.02 Å along three axes. The other force constants began as the perfect supercell's in r²SCAN, with guessed springs for new bonds. Those that a local mode needs were then calculated, by further moves along it, until at least 95% of it lay along calculated moves. That analysis is by our own code. To compare methods, the screened hybrid HSE06 and the GGAs PBEsol and RPBE were each set to relax the defect in that cell, and to move it there along the highest of those modes, up to three (only the highest of a degenerate set), allowing for a small change in their shape. All keep that one lattice. Each method's own would change its values. There is no dispersion term, spin–orbit coupling, temperature or zero-point expansion of the lattice.", "lab_check": "For modes of heavier atoms, r²SCAN passed a check against 45 measured lines in semiconductors, with none in an oxide. It found no mode for one. Its harmonic values of the rest were 2.0% off on average and 9% at worst, and its changes between defects in one host were 8% off, with the right sign in 269 of the 270 that were over 3%. HSE06 was about 2% off, and PBEsol and RPBE 3 to 4% too low. Over both H and heavier atoms, 45 isotope shifts were 4.6% off. Most of the measured lines were read in abstracts, reviews and tables, and no mode in a gap of the host's bands was among them.", "known_error": "In 95 defects in oxides, nitrides and other crystals with wide gaps, a cell of about twice this size changed local modes by 0.5% on average and 2.6% at most, but for one that relaxed otherwise. A 2×2×2 k-mesh changed those of about 120 defects by 0.2% on average and 3% at most. Harder PAW files at 950 eV changed 115 defects' modes by 0.5% on average and 7% at most. Moving every atom changed three defects' by at most 0.2%. A mode near a band's edge can count as local in one cell and not in another, and one can be missed if it's weakly localised, above all in a gap, or if it lies mostly on a displaced neighbour. Under 1,000 cm⁻¹ HSE06's values, which come from its forces, are now and then rough. ", "definitions": "A local mode here lies outside the perfect crystal's phonon bands (over 1% above their top, or in a gap and 2.5% clear of them), and has at least 30% of its kinetic energy on the light atoms and their neighbours. The defect's other atoms may have modes of their own, which are given apart, and only where they were calculated and lie over 2% above the bands. The point group is that of the atoms within about 3 Å of the defect, to 0.05 Å. Modes that it makes degenerate are given as one, at their mean, since the cell's shape and its k-points can split them, and can lower the point group too. Wavenumbers are harmonic unless they're called anharmonic, and are for each element's commonest isotope. Whether a mode shows in infrared absorption or Raman scattering isn't calculated. A light atom's force constants and own wavenumbers are with every other atom held, along its three principal axes, and aren't lines of a spectrum. Its quartiles are those of the wavenumbers among which its kinetic energy along that axis is shared once all atoms move. Inside the host's bands these are rough, since they rest mostly on the perfect crystal's force constants, and are no sharp lines. A small v is a vacancy.", "notes": ["In the search this charge was stable over less than 0.15 eV of Fermi levels in HSE06, so it may not occur in equilibrium."], "structure_in_r²SCAN": {"shape": "One C lies 0.93 Å from a 3-fold site of O, with 1 C at 1.30 Å and 2 Ga at 1.97 to 2.12 Å. One C lies 0.93 Å from a 3-fold site of O, with 1 C at 1.30 Å and 2 Ga at 1.97 to 2.12 Å. Those two atoms are 1.30 Å apart.", "point_group": "Ci", "atoms_Å": {"C#1": "0.000 0.000 0.000", "C#2": "1.166 -0.422 -0.399", "Ga#3": "2.290 -0.965 1.123", "Ga#4": "-1.125 0.543 -1.522", "Ga#5": "-0.927 -1.059 1.587", "Ga#6": "2.093 0.637 -1.986"}, "largest_force_left_eV/Å": 0.006}, "electrons_in_r²SCAN": {"net_spin_μB": 1, "moments_in_the_atoms'_spheres_μB": {"C#1": 0.13, "C#2": 0.13, "Ga#3": 0.1, "Ga#4": 0.1, "Ga#5": 0.08, "Ga#6": 0.08}, "least_gap_within_one_spin_at_the_k_point_eV": 2.07, "energies_of_other_net_spins_above_it_unrelaxed_eV": {"3 μB": 3.49}}, "top_of_the_host's_phonon_bands_in_r²SCAN": "809 cm⁻¹, from the force constants of a perfect cell of 170 sites. Those lack the long-range field of the longest longitudinal optical waves, which may lie higher, or in a gap. Without that field a gap among the optical bands can also close, and a mode in it then isn't listed.", "local_modes": [{"r²SCAN_wavenumber_cm⁻¹": 1641, "degeneracy": 1, "lies": "103% above the host's phonon bands", "motion": "It mainly stretches C#1–C#2.", "shares_of_its_kinetic_energy": {"C#1": 0.5, "C#2": 0.5}, "moves_for_a_longest_of_1": {"C#1": "-0.91 0.31 0.26", "C#2": "0.91 -0.31 -0.26"}, "changes_of_bonds_with_those_moves": {"C#1–C#2": 2.0, "C#2–Ga#3": -0.41, "C#2–Ga#6": -0.45, "C#1–Ga#4": -0.41, "C#1–Ga#5": -0.45}, "isotopes_in_r²SCAN": [{"change": "¹³C in place of ¹²C at C#2 and C#1", "wavenumber_cm⁻¹": 1577, "shift_cm⁻¹": -64.6}], "by_method_cm⁻¹": {"r²SCAN": 1641, "HSE06": 1695, "PBEsol": 1612, "RPBE": 1609}, "methods'_range_as_%_of_their_mean": 5.2}], "light_atoms_in_r²SCAN": [{"atom": "C#2", "neighbours_Å": {"C#1": 1.303, "Ga#3": 1.968, "Ga#6": 2.121}, "principal_axes": [{"axis": "-0.93 0.30 0.23", "force_constant_eV/Å²": 61.9, "own_wavenumber_cm⁻¹": 1184, "quartiles_cm⁻¹": [260, 750, 1640]}, {"axis": "0.15 -0.28 0.95", "force_constant_eV/Å²": 15.7, "own_wavenumber_cm⁻¹": 597, "quartiles_cm⁻¹": [590, 610, 650]}, {"axis": "0.35 0.91 0.21", "force_constant_eV/Å²": 7.2, "own_wavenumber_cm⁻¹": 404, "quartiles_cm⁻¹": [320, 430, 460]}]}, {"atom": "C#1", "neighbours_Å": {"C#2": 1.303, "Ga#4": 1.969, "Ga#5": 2.121}, "principal_axes": [{"axis": "-0.93 0.30 0.23", "force_constant_eV/Å²": 61.9, "own_wavenumber_cm⁻¹": 1184, "quartiles_cm⁻¹": [260, 750, 1640]}, {"axis": "0.15 -0.28 0.95", "force_constant_eV/Å²": 15.7, "own_wavenumber_cm⁻¹": 596, "quartiles_cm⁻¹": [590, 610, 650]}, {"axis": "0.35 0.91 0.21", "force_constant_eV/Å²": 7.2, "own_wavenumber_cm⁻¹": 404, "quartiles_cm⁻¹": [320, 430, 460]}]}], "bonds_by_method_Å": {"C#1–C#2": {"r²SCAN": 1.303, "HSE06": 1.298, "PBEsol": 1.31, "RPBE": 1.312}}, "host_crystal": {"primitive_cell_Å": ["0.0000 3.0398 0.0000", "-1.3888 0.0000 5.6410", "6.1283 -1.5199 0.0022"], "supercell_matrices": {"80 sites": [[-1, 1, -1], [2, 0, -1], [-3, -1, -1]]}}, "run_times": ["r²SCAN relaxation, force constants and local modes, in VASP, in the small cell (80 atoms): 5,363 s on 16 vCPUs (AMD EPYC).", "HSE06 relaxation and displacements, in VASP, in the small cell (80 atoms): 4,205 s on 32 vCPUs (Intel Xeon).", "PBEsol relaxation and displacements, in VASP, in the small cell (80 atoms): 1,307 s on 16 vCPUs (Intel Xeon).", "RPBE relaxation and displacements, in VASP, in the small cell (80 atoms): 1,108 s on 16 vCPUs (AMD EPYC).", "r²SCAN single point at another spin, in VASP, in the small cell (80 atoms): 304 s on 16 vCPUs (AMD EPYC)."]}